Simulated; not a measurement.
{"film": "amorphous In–Ga–Zn oxide (In:Ga:Zn = 2:1:2)", "defect": "one F in place of an O", "series": "F atoms in place of O in amorphous In–Ga–Zn oxide (In:Ga:Zn = 2:1:2), from site to site", "method": "Plane-wave PAW DFT in our DFT code, at the one k-point (¼, ¼, ¼) and at the film's own fixed lattice. r²SCAN found the structures, with the middle of a smooth cutoff at 330 eV in the searches and then at 540 eV. HSE06, DD-PBE0 and HISS are single points at those structures, at 510 eV. DD-PBE0 has 1/ε∞ = 0.265 of exact exchange, by the film's calculated ε∞, and HISS is a double range-separated hybrid. An even number of electrons was relaxed without spin, and then tested for a lower magnetic state in r²SCAN, but not in the hybrids. \"HSE06, relaxed\" is no single point, but has each structure converged again in HSE06. At each charge DFT relaxed starting structures about the site. Where a first round of those gave a form of the wanted sort, with an even number of electrons, a learned potential proposed more. The lowest form of that sort was taken, which needn't be the lowest in the cell. Where hops were searched, it then settled, step by step, into any lower minimum that it reaches with its charge kept, either over less than 0.2 eV or, if that minimum is no hop away, by a way no higher than its lowest hop. The film wasn't annealed about it. At +1 it's the ion F⁻ at the chosen O's site, or within 2.5 Å of it. At −1, r²SCAN searched for a form that traps two further electrons on metals, of which one lies within 4.2 Å of that site or of the ion. Where there is none, or the level (+1/−1) lies over the conduction edge, it's a shallow donor as far as this search shows, and any such trap is at most metastable. Its starts had the ion at or beside its site, so that form and level are for an ion that has had no time to diffuse away. Parting into a neutral vacancy and a distant ion is often lower, and is estimated apart, where both were calculated. That adds the vacancy's formation energy to that of the added ion that is its cell's lowest in r²SCAN, with no interaction or barrier. Charge 0 wasn't searched, since all three traps of one electron that we tested gave it to the band in a larger cell. A hop moves the defect by over 1.5 Å, or changes which anions are bonded to each other. It keeps its charge all the way, and in r²SCAN has a barrier back of at least 0.15 eV. Ways on which the charge leaves for a band weren't aimed at, and don't count. A move of under 2.5 Å counts only if the ion both loses a metal and gains one. Changing places with an O was hardly searched. A hop may only cross the void that it's in, and leaving that can take several times as much, so the lowest doesn't show how mobile it is. Its hops were aimed at places between the film's atoms. Most leave its own site vacant, though an O may move in. Those by way of a second vacancy, which may be far lower, weren't searched. A hop's barrier is r²SCAN's highest saddle over the start, with no zero-point energy or correction for images. Where it has several, those within 0.1 eV of that one were tested too, and some lower ones, as where its prefactor is large. Its rate adds the waiting time over any of them that lengthens the wait by a quarter or more in some method. An untested one may still be the slowest. A rate is along that one way, and counts no time in any minimum but the start. A hop's end may fall further. A single hop may be undone, so these aren't the activation energies of diffusion. Climbing-image nudged elastic bands (NEBs) ran towards the likeliest neighbouring minima. A saddle was sought at each hump, and any that converged was relaxed down both sides, until saddles, or NEBs with no hump, joined the two ends, or a few rounds had run. The lowest hops found are given, with each sort of end in turn. Rates are from harmonic transition-state theory with quantum modes and no thermal expansion, times Skodje and Truhlar's tunnelling factor for a parabolic barrier. A prefactor is one saddle's rate divided by exp(−barrier/kT), so it includes the zero-point energy, which the barrier leaves out. Every method's rate has r²SCAN's prefactor, in which any other mode within 15 cm⁻¹ of zero counts as 15. The modes are the whole cell's, at the lower cutoff. Structures and charges are r²SCAN's. A way that was still unjoined after a few rounds of NEBs was dropped, unless those put it under every joined hop, in which case more were run. In, Ga and Zn count as bonded to O, F or N within 2.65, 2.35 and 2.5 Å, and to Cl within 0.35 more. Two anions are bonded within 2.1 Å, or 2.3 with Cl. A metal's count of O leaves out an added O₂. Its bond to O is broken or made if it passes that length by 0.15 Å on both sides.", "film's_making": "The film is modelled by 7 cubic, periodic and stoichiometric cells of 161 atoms, with no surface and no hydrogen of their own. A learned potential cooled each from a melt, at 10 K/ps from 1,900 to 700 K, at no pressure. 1 more of this film's cells was dropped for beginning to crystallise. r²SCAN relaxed the cells to zero pressure, though a cube keeps a shear stress of about 1 GPa, and aged them: it put a vacancy (neutral, and +2) or a proton at each O, or a hydride beside each metal atom, relaxed, undid that and relaxed again, and kept any form that was over 0.04 eV lower with no O–O or metal–metal bond. A wider search can still find lower ones. A sputtered or ALD film isn't made so, and its structure may differ.", "known_errors": "At 14 sites of seven such defects in two compositions, r²SCAN's search was repeated with about twice the starts and paths. Two, of F and Cl in an O's place, found lower starts and hadn't ended. Of the others' 14 lowest barriers, eight stayed within 0.05 eV, and six fell, by 3 to 23%, so a lower hop is often missed. Converged again in cells four times as large, in r²SCAN at the lower cutoff, 13 barriers moved by 0.06 eV (root mean square; 4% of their mean), and one of them by about 20%. Another, which moves 26 atoms, didn't converge there. At the same structures, 94 r²SCAN barriers, none of them O₂'s, differed in VASP by 0.05 eV (root mean square; 4% of their mean), and the oxide ion's by 9%. Against the RPA at the same structures, 131 barriers of F, Cl, N₂ and the oxide ion differed by 8% in r²SCAN, 4% in HSE06, 5% in DD-PBE0 and 14% in HISS (root mean squares, over their mean of 1.3 eV). These defects' prefactors weren't tested, and nor was the harmonic approximation.", "lab_check": "We know of no measured barrier or rate that is surely this defect's, so these values are unchecked.", "cell": {"atoms": "In28 Ga14 Zn28 O91", "side_Å": 12.74, "film's_density_g/cm³": 6.03}, "site": "cell 1, site 93 (In2Zn2), an O that was chosen at random, apart from its cell's others, though its defect then led to a lower form of the cell", "charges": [{"charge": "+1", "start": {"it_is": "a fluoride ion", "its_anions": [{"atom": "F", "its_metals_(and_how_many_O_each_has)": "Zn at 2.09 Å (3 O), Zn at 2.24 Å (4 O), In at 2.28 Å (5 O)", "Bader_charge_e": -0.82}]}, "search": "18 relaxations at neighbouring places, 27 NEBs and 25 saddles, some of which may be the same", "hops": [{"hop": "F moves to another place", "its_move_Å": 3.36, "its_metals": {"kept": "none", "lost": "InZn2", "gained": "In2"}, "from_its_site_at_the_start_and_the_end_Å": [0.0, 3.4], "an_O_ends_within_1_Å_of_where_it_was": false, "saddles_on_the_way": 1, "film's_change": {"furthest_move": "F by 3.36 Å", "move_over_0.5_Å": "1 F, 3 Zn and 4 O", "bonds_broken": "3 In–O and 4 Zn–O", "bonds_made": "1 In–O, 1 Ga–O and 4 Zn–O"}, "saddle": {"its_unstable_mode_moves_most": "F", "its_anions": [{"atom": "F", "its_metals_(and_how_many_O_each_has)": "Zn at 2.18 Å (4 O), In at 2.19 Å (4 O), Zn at 2.34 Å (4 O), In at 2.35 Å (4 O)", "Bader_charge_e": -0.81}], "atoms_within_3.5_Å_of_the_moving_F_xyz": "F 0.00 0.00 0.00; Zn -0.89 -1.70 -1.04; In 2.00 0.16 -0.89; Zn -0.38 2.29 0.28; In 0.04 0.09 2.35; O -1.53 1.16 1.41; O 1.03 -1.65 -1.42; O 1.74 1.91 0.20; Zn -2.94 0.23 0.37; O -1.13 -2.70 0.64; O -2.77 -1.04 -1.23; O 1.65 -1.12 2.59", "imaginary_wavenumber_cm⁻¹": 91}, "end": {"it_is": "a fluoride ion", "its_anions": [{"atom": "F", "its_metals_(and_how_many_O_each_has)": "In at 2.05 Å (4 O), In at 2.15 Å (4 O)", "Bader_charge_e": -0.79}]}, "end_over_the_start_eV": {"r²SCAN": 1.6, "HSE06": 1.62, "DD-PBE0": 1.63, "HISS": 1.66, "HSE06, relaxed": 1.61}, "barrier_eV": {"r²SCAN": 1.81, "HSE06": 1.82, "DD-PBE0": 1.83, "HISS": 1.88, "HSE06, relaxed": 1.8}, "barrier's_range_across_methods": {"eV": 0.07, "percent_of_their_mean": 4}, "zero-point_change_eV": -0.01, "rates": {"100 °C": {"prefactor_THz": 39.0, "log10_of_the_rate_per_second": {"r²SCAN": -10.9, "HSE06": -11.0, "DD-PBE0": -11.1, "HISS": -11.7, "HSE06, relaxed": -10.8}, "range_in_decades": 1.0}, "250 °C": {"prefactor_THz": 40.0, "log10_of_the_rate_per_second": {"r²SCAN": -3.8, "HSE06": -4.0, "DD-PBE0": -4.0, "HISS": -4.5, "HSE06, relaxed": -3.8}, "range_in_decades": 0.7}, "400 °C": {"prefactor_THz": 40.0, "log10_of_the_rate_per_second": {"r²SCAN": 0.1, "HSE06": 0.0, "DD-PBE0": -0.1, "HISS": -0.4, "HSE06, relaxed": 0.1}, "range_in_decades": 0.5}}}], "barriers_of_the_other_hops_that_were_found,_in_r²SCAN_at_the_lower_cutoff_eV": [1.98, 2.5, 2.56, 2.96, 3.6], "notes": ["r²SCAN's search also met a minimum 0.47 eV under the start, with the defect 2.8 Å away and 3 of the atoms moved by over 0.5 Å."]}], "note_on_the_runs": "A run of rough relaxations has up to four, with the time of all and the steps of the longest.", "run_times": ["rough r²SCAN relaxations of a search, in our DFT code, 5 runs (161 atoms): 612 to 1,742 s each on 4 vCPUs (AMD EPYC, Intel Xeon).", "rough r²SCAN bands, with their saddles and descents, in our DFT code, 27 runs (161 atoms): 192 to 7,061 s each on 4 vCPUs (AMD EPYC, Intel Xeon).", "r²SCAN saddle search and single point, in our DFT code (161 atoms): 531 s on 8 vCPUs (Intel Xeon).", "single points in HSE06, DD-PBE0, HISS, with the search for lower states, in our DFT code, 2 runs (161 atoms): 44 to 52 s each on one H100.", "HSE06 saddle search and single point, in our DFT code (161 atoms): 41 s on one H100.", "r²SCAN relaxation and single point, in our DFT code (161 atoms): 176 s on 8 vCPUs (AMD EPYC).", "HSE06 relaxation and single point, in our DFT code (161 atoms): 25 s on one H100.", "the whole cell's rough r²SCAN force constants, by finite differences, in our DFT code, 2 runs (161 atoms): 184 to 226 s each on one H100."]}